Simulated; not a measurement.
{"material": "R-3c Ti₂O₃(11-20) on Fm-3m MgO(100)", "family": "metals on semiconductors and insulators", "design": {"substrate": "MgO", "film": "Ti2O3", "fit": 1}, "method": "One abrupt interface between two stoichiometric slabs in vacuum, at 0 K, with the film strained to the substrate. Indices are on the axes of each space group's standard setting. Each crystal was relaxed beforehand in r²SCAN+rVV10 in VASP. The learned potential PET-MAD ranked its faces and endings, and with D3 chose the arrangement, and but for magnetic metals and some other magnets set the film's thinning and inner displacements and each slab's far face, which DFT holds as they are. r²SCAN+rVV10 in our DFT code (PAW, 480 eV, dipole correction) relaxed up to 6 Å on each side of the interface, and the same atoms of each slab alone, for up to three pairs of endings. The values are those of the pair with the highest work of separation less the cost of its two cuts, which is the potential's less what the bare slabs gain in DFT. Band edges are those of the unstrained bulk crystals in HSE06, plus any spin–orbit shift from r²SCAN in VASP, lined up by the atoms' potentials in each slab's middle, and followed to the interface along any field there.", "check_against_measurements": {"summary": "The barriers were compared with published measurements on 249 pairs, whatever face was measured and with a pair's two barriers related by its measured gap, and were 0.45 eV off for electrons and 0.53 for holes (root mean square), with the largest misses on wide gaps. Their differences between two substrates under one metal beat predicting none, though for electrons only narrowly without the gaps of over 5 eV, but those between two metals on one substrate didn't: they were 0.44 eV off against 0.38, though 70% of those measured at 0.2 eV or more had the right sign. The works were compared with those of 62 pairs, mostly from liquid drops on ceramics or glass and then raised by 28% (the median by which the solid metals' calculated surface energies exceed their liquids' measured surface tensions), and were 0.76 J/m² too high on average, most of all on nitrides, SiC and diamond, and their differences were worse than predicting none (1.04 against 0.54 J/m²). The dipole is unchecked. Where two metals' barriers were calculated to differ by 0.65 eV or more, the measured difference was typically a third of that, so a ranking of metals is the calculation's, and may not hold in real contacts. The 25 electron barriers that were calculated at 0.6 eV or less, with 1.5 eV or more for holes, were 0.5 eV too low on average. About a fifth of the library was added after this comparison: most of its magnets, ordered alloys and semimetals, every crystal of over 24 atoms, and those with Pr, Nd or a noble gas. Eleven electron barriers with those metals, seven of them Cr's, were then 0.77 eV off, or 0.43 without Cr on BN, which was 2.2 eV too low. Three more were stopped unfinished.", "properties": {"electron barrier": {"bar": "missed, with an error in a change of substrate of 0.63 eV, against a bar of 0.40 and 1.31 for predicting no change", "least_change_taken_as_resolved": "0.65 eV"}, "hole barrier": {"bar": "missed, with an error in a change of substrate of 0.80 eV, against a bar of 0.40 and 1.71 for predicting no change", "least_change_taken_as_resolved": "0.8 eV"}}, "failed": {"a barrier's change between two metals on one substrate": "an error of 0.44 eV, against a bar of 0.40 and 0.38 for predicting no change", "work of separation": "an error in a change of 1.04 J/m², against a bar of 0.45 and 0.54 for predicting no change"}}, "known_limit": "Against measurements of liquid metals on crystals with a gap, this method's works of separation did worse than predicting no change. They are those of ideal, clean faces, and can be many times the measured ones, above all on diamond, SiC and nitrides. Our DFT code often warns that a k-mesh, which is shifted off Γ, lacks the crystal's symmetry. For 107 bulk crystals with that warning, the HSE06 gaps were within 0.1 eV of VASP's. Its effect on the slabs is untested.", "warnings": ["Nothing tests how far the two crystals would react in time, or whether this interface could be grown. Other faces, endings or oxygen contents can give very different values."], "substrate": {"formula": "MgO", "space_group": "Fm-3m", "lattice_lengths_A": [4.185, 4.185, 4.185], "face": "(100)", "cells_in_the_ending": 1, "outer_planes_before_relaxing": "MgO, MgO at 2.1 Å", "on_the_relaxed_bare_face": "each element's outermost atom lies at a depth of 0.0 Å for O and 0.0 Å for Mg", "hse06_gap_eV": 6.69, "r2scan_rvv10_gap_without_spin_orbit_coupling_eV": 5.78, "spin_orbit_coupling_included": false, "bare_ionisation_energy_eV": 6.3, "bare_electron_affinity_eV": -0.39}, "film": {"formula": "Ti2O3", "space_group": "R-3c", "lattice_lengths_A": [5.09, 5.09, 13.769], "face": "(11-20)", "cells_in_the_ending": 1, "outer_planes_before_relaxing": "O₃, Ti₄ at 0.9 Å, O₃ at 1.8 Å, O₃ at 2.6 Å", "on_the_relaxed_bare_face": "each element's outermost atom lies at a depth of 0.0 Å for O and 0.8 Å for Ti", "note": "The lattice lengths are the unstrained crystal's, and the bare levels the strained film's.", "bare_work_function_eV": 3.87}, "fit": "2 cells of Ti₂O₃(11-20) on 9 of MgO(100), with [1-100] along [011], in 78.8 Å² and 262 atoms; the film is strained by +0.7% and −3.3% in the plane and +1.7% along its normal", "values": {"electron_barrier_eV": 2.45, "hole_barrier_eV": 4.24, "work_of_separation_J_per_m2": 1.07, "shortest_distance_across_A": 1.99, "interface_dipole_eV": 1.81}, "standard_errors": {}, "definitions": {"electron_barrier_eV": "The substrate's conduction edge less the Fermi level.", "hole_barrier_eV": "The Fermi level less the substrate's valence edge.", "work_of_separation_J_per_m2": "The energy to part the interface into two relaxed slabs, with the film still strained.", "shortest_distance_across_A": "The shortest distance between an atom of the substrate and one of the film.", "interface_dipole_eV": "How far joining raises the film's levels against the substrate's, from where a common vacuum level puts them."}, "search": ["the learned potential PET-MAD, with D3's dispersion, relaxed 32 placings, and has a work of separation of 1.43 J/m² for this one", "MgO ends, before relaxing and in one cell of its face, in MgO, MgO at 2.1 Å", "Ti₂O₃ ends, before relaxing and in one cell of its face, in O₃, Ti₄ at 0.9 Å, O₃ at 1.8 Å, O₃ at 2.6 Å"], "other_endings": [], "bonding": "shortest distance across 1.99 Å (O–Mg, the film's atom first); contacts within 1.17 times their covalent radii and 0.7 Å of both atoms' shortest: O–Mg 7.6 per nm² at 1.99–2.03 Å, Ti–O 6.3 per nm² at 2.10–2.61 Å, Ti–Mg 2.5 per nm² at 3.50–3.51 Å", "structure": {"cell_A": [[-8.877, 0.0, 0.0], [-2.959, -8.877, 0.0], [0.0, 0.0, 44.8]], "symbols": "Mg O Mg O Mg O Mg O Mg O Mg O Mg O Mg O Mg O Mg O Mg O Mg O Mg O Mg O Mg O Mg O Mg O Mg O Mg O Mg O Mg O Mg O Mg O Mg O Mg O Mg O Mg O Mg O Mg O Mg O Mg O Mg O Mg O Mg O Mg O Mg O Mg O Mg O Mg O Mg O Mg O Mg O Mg O Mg O Mg O Mg O Mg O Mg O Mg O Mg O Mg O Mg O Mg O Mg O Mg O Mg O Mg O Mg O Mg O Mg O Mg O Mg O Mg O Mg O Mg O Mg O Mg O Mg O Mg O Mg O Mg O Mg O Mg O Mg O Mg O Mg O Mg O Mg O Mg O Mg O Mg O O O O Ti Ti Ti Ti O O O O O O Ti Ti Ti Ti O O O O O O Ti Ti Ti Ti O O O O O O Ti Ti Ti Ti O O O O O O Ti Ti Ti Ti O O O O O O Ti Ti Ti Ti O O O O O O Ti Ti Ti Ti O O O O O O Ti Ti Ti Ti O O O O O O Ti Ti Ti Ti O O O O O O Ti Ti Ti Ti O O O", "substrate_atoms": 162, "positions_from_the_learned_potential_A": [[-8.88, -5.92, 7.1], [-7.4, -4.44, 7.09], [-7.4, -4.44, 9.19], [-8.88, -5.92, 9.21], [-5.92, -2.96, 11.28], [-7.4, -4.44, 11.3], [-7.4, -4.44, 13.38], [-8.88, -2.96, 13.38], [-8.88, -5.92, 15.48], [-7.4, -4.44, 15.48], [-7.4, -4.44, 17.57], [-5.92, -5.92, 17.57], [-8.87, -5.92, 19.65], [-7.39, -4.43, 19.65], [-7.39, -4.44, 21.76], [-8.85, -5.92, 21.71], [-8.91, -5.89, 23.78], [-7.39, -4.51, 23.94], [-8.88, -2.96, 7.1], [-7.4, -1.48, 7.09], [-7.4, -1.48, 9.19], [-8.88, -2.96, 9.21], [-5.92, -0.0, 11.28], [-7.4, -1.48, 11.3], [-7.4, -1.48, 13.38], [-8.88, -0.0, 13.38], [-8.88, -2.96, 15.48], [-7.4, -1.48, 15.48], [-7.4, -1.48, 17.57], [-5.92, -2.96, 17.57], [-8.87, -2.95, 19.67], [-7.39, -1.48, 19.67], [-7.39, -1.47, 21.79], [-8.84, -2.95, 21.76], [-8.91, -2.98, 23.86], [-7.37, -1.44, 24.01], [-5.92, -5.92, 7.1], [-4.44, -4.44, 7.09], [-4.44, -4.44, 9.19], [-5.92, -5.92, 9.21], [-2.96, -2.96, 11.28], [-4.44, -4.44, 11.3], [-4.44, -4.44, 13.38], [-5.92, -2.96, 13.38], [-5.92, -5.92, 15.48], [-4.44, -4.44, 15.48], [-4.44, -4.44, 17.57], [-2.96, -5.92, 17.57], [-5.92, -5.92, 19.65], [-4.45, -4.43, 19.65], [-4.44, -4.45, 21.74], [-5.93, -5.91, 21.73], [-5.91, -5.99, 23.8], [-4.45, -4.57, 24.0], [-5.92, -2.96, 7.1], [-4.44, -1.48, 7.09], [-4.44, -1.48, 9.19], [-5.92, -2.96, 9.21], [-2.96, -0.0, 11.28], [-4.44, -1.48, 11.3], [-4.44, -1.48, 13.38], [-5.92, -0.0, 13.38], [-5.92, -2.96, 15.48], [-4.44, -1.48, 15.48], [-4.44, -1.48, 17.57], [-2.96, -2.96, 17.57], [-5.92, -2.96, 19.67], [-4.44, -1.48, 19.67], [-4.43, -1.48, 21.81], [-5.92, -2.97, 21.8], [-5.89, -2.99, 23.9], [-4.43, -1.51, 23.91], [-5.92, -0.0, 7.1], [-7.4, -7.4, 7.09], [-7.4, -7.4, 9.19], [-5.92, -0.0, 9.21], [-5.92, -5.92, 11.28], [-7.4, -7.4, 11.3], [-7.4, -7.4, 13.38], [-8.88, -5.92, 13.38], [-5.92, -0.0, 15.48], [-7.4, -7.4, 15.48], [-7.4, -7.4, 17.57], [-2.96, -0.0, 17.57], [-5.91, -0.0, 19.67], [-7.4, -7.4, 19.65], [-7.4, -7.41, 21.76], [-5.91, -0.0, 21.78], [-8.86, -8.83, 23.92], [-7.43, -7.34, 23.94], [-2.96, -5.92, 7.1], [-1.48, -4.44, 7.09], [-1.48, -4.44, 9.19], [-2.96, -5.92, 9.21], [-8.88, -2.96, 11.28], [-1.48, -4.44, 11.3], [-1.48, -4.44, 13.38], [-2.96, -2.96, 13.38], [-2.96, -5.92, 15.48], [-1.48, -4.44, 15.48], [-1.48, -4.44, 17.57], [-8.88, -5.92, 17.57], [-2.96, -5.92, 19.65], [-10.35, -4.43, 19.65], [-1.48, -4.43, 21.73], [-2.97, -5.91, 21.69], [-2.95, -5.93, 23.76], [-10.35, -4.47, 23.74], [-2.96, -2.96, 7.1], [-1.48, -1.48, 7.09], [-1.48, -1.48, 9.19], [-2.96, -2.96, 9.21], [-0.0, -0.0, 11.28], [-1.48, -1.48, 11.3], [-1.48, -1.48, 13.38], [-2.96, -0.0, 13.38], [-2.96, -2.96, 15.48], [-1.48, -1.48, 15.48], [-1.48, -1.48, 17.57], [-8.88, -2.96, 17.57], [-2.96, -2.95, 19.67], [-1.48, -1.48, 19.67], [-1.48, -1.48, 21.79], [-2.98, -2.97, 21.76], [-2.93, -2.99, 23.88], [-1.46, -1.48, 23.85], [-2.96, -0.0, 7.1], [-4.44, -7.4, 7.09], [-4.44, -7.4, 9.19], [-2.96, -0.0, 9.21], [-2.96, -5.92, 11.28], [-4.44, -7.4, 11.3], [-4.44, -7.4, 13.38], [-5.92, -5.92, 13.38], [-2.96, -0.0, 15.48], [-4.44, -7.4, 15.48], [-4.44, -7.4, 17.57], [-0.0, -0.0, 17.57], [-2.96, -0.01, 19.67], [-4.44, -7.4, 19.65], [-4.44, -7.41, 21.73], [-2.98, -0.0, 21.76], [-2.93, -0.01, 23.92], [-4.43, -7.37, 23.72], [-0.0, -0.0, 7.1], [-10.36, -7.4, 7.09], [-10.36, -7.4, 9.19], [-0.0, -0.0, 9.21], [-8.88, -5.92, 11.28], [-10.36, -7.4, 11.3], [-10.36, -7.4, 13.38], [-2.96, -5.92, 13.38], [0.0, 0.0, 15.48], [-10.36, -7.4, 15.48], [-10.36, -7.4, 17.57], [-8.88, -8.88, 17.57], [-8.87, -0.01, 19.66], [-10.35, -7.4, 19.65], [-10.35, -7.39, 21.74], [-8.85, -0.01, 21.74], [-2.98, -8.8, 23.84], [-10.35, -7.3, 23.8], [-5.97, -1.45, 37.71], [-8.83, -5.91, 37.55], [-6.07, -5.87, 37.55], [-7.42, -0.67, 36.87], [-7.43, -4.67, 36.68], [-10.43, -6.67, 36.87], [-7.46, -7.1, 36.68], [-9.06, -8.08, 36.04], [-2.87, -8.14, 36.03], [-5.97, -8.11, 35.85], [-7.44, -5.89, 35.15], [-7.36, -1.45, 35.07], [-10.49, -5.89, 35.08], [-8.95, -4.91, 34.19], [-5.97, -0.17, 34.26], [-5.93, -6.87, 34.19], [-2.99, -7.17, 34.26], [-7.48, -3.69, 33.42], [-7.4, -8.09, 33.42], [-10.4, -8.11, 33.28], [-5.96, -1.45, 32.64], [-8.85, -5.89, 32.47], [-6.04, -5.89, 32.47], [-7.43, -0.49, 31.65], [-7.46, -4.62, 31.66], [-10.42, -6.85, 31.65], [-7.43, -7.15, 31.66], [-9.0, -8.1, 30.88], [-2.92, -8.09, 30.85], [-5.95, -8.03, 30.72], [-7.46, -5.91, 30.0], [-7.32, -1.45, 29.97], [-10.49, -5.84, 29.92], [-8.89, -5.06, 28.89], [-5.91, -0.15, 29.14], [-6.0, -6.7, 28.91], [-2.98, -7.08, 29.03], [-7.49, -3.78, 28.25], [-7.36, -8.05, 28.24], [-10.26, -7.96, 28.32], [-6.12, -1.43, 27.65], [-8.86, -5.92, 26.9], [-6.02, -5.86, 27.1], [-7.43, -1.32, 26.17], [-7.37, -4.51, 26.34], [-10.38, -7.24, 26.62], [-7.42, -7.36, 26.35], [-9.0, -8.56, 25.9], [-11.65, -8.57, 25.8], [-8.68, -3.05, 25.82], [-3.01, -5.89, 37.71], [-2.91, -1.47, 37.55], [-9.02, -1.43, 37.55], [-4.46, -5.11, 36.87], [-1.51, -0.23, 36.68], [-4.51, -2.23, 36.87], [-1.54, -2.66, 36.68], [-3.15, -3.64, 36.04], [-5.82, -3.7, 36.03], [-8.92, -3.67, 35.85], [-1.53, -1.45, 35.15], [-4.4, -5.88, 35.07], [-4.57, -1.46, 35.08], [-3.04, -0.47, 34.19], [-3.02, -4.61, 34.26], [-8.89, -2.43, 34.19], [-5.95, -2.74, 34.26], [-4.53, -8.13, 33.42], [-1.48, -3.65, 33.42], [-4.49, -3.67, 33.28], [-3.0, -5.89, 32.64], [-2.93, -1.45, 32.47], [-9.0, -1.45, 32.47], [-4.47, -4.93, 31.65], [-1.54, -0.19, 31.66], [-4.5, -2.41, 31.65], [-1.51, -2.71, 31.66], [-3.09, -3.67, 30.83], [-5.9, -3.67, 30.89], [-8.93, -3.75, 30.7], [-1.5, -1.45, 30.07], [-4.44, -5.82, 29.85], [-4.58, -1.47, 29.93], [-3.04, -0.46, 29.2], [-3.01, -4.63, 28.99], [-8.85, -2.44, 29.19], [-6.0, -2.76, 29.14], [-4.6, -8.06, 28.43], [-1.38, -3.7, 28.31], [-4.5, -3.59, 28.09], [-3.01, -5.91, 27.22], [-2.75, -1.47, 27.59], [-8.93, -1.35, 27.61], [-4.48, -4.62, 26.38], [-1.42, -0.09, 26.76], [-4.44, -2.14, 26.67], [-1.44, -2.69, 26.69], [-3.0, -3.33, 25.83], [-5.97, -3.15, 25.88], [-5.93, -8.46, 25.85]], "relaxed_positions_A": [[-8.88, -5.92, 7.1], [-7.4, -4.44, 7.09], [-7.4, -4.44, 9.19], [-8.88, -5.92, 9.21], [-5.92, -2.96, 11.28], [-7.4, -4.44, 11.3], [-7.4, -4.44, 13.38], [-8.88, -2.96, 13.38], [-8.88, -5.92, 15.48], [-7.4, -4.44, 15.48], [-7.4, -4.44, 17.57], [-5.92, -5.92, 17.57], [-8.87, -5.92, 19.66], [-7.39, -4.43, 19.67], [-7.4, -4.44, 21.78], [-8.86, -5.92, 21.72], [-8.92, -5.89, 23.77], [-7.42, -4.49, 23.93], [-8.88, -2.96, 7.1], [-7.4, -1.48, 7.09], [-7.4, -1.48, 9.19], [-8.88, -2.96, 9.21], [-5.92, -0.0, 11.28], [-7.4, -1.48, 11.3], [-7.4, -1.48, 13.38], [-8.88, 0.0, 13.38], [-8.88, -2.96, 15.48], [-7.4, -1.48, 15.48], [-7.4, -1.48, 17.57], [-5.92, -2.96, 17.57], [-8.87, -2.95, 19.67], [-7.39, -1.48, 19.68], [-7.39, -1.47, 21.79], [-8.85, -2.94, 21.79], [-8.92, -2.99, 23.89], [-7.36, -1.44, 24.09], [-5.92, -5.92, 7.1], [-4.44, -4.44, 7.09], [-4.44, -4.44, 9.19], [-5.92, -5.92, 9.21], [-2.96, -2.96, 11.28], [-4.44, -4.44, 11.3], [-4.44, -4.44, 13.38], [-5.92, -2.96, 13.38], [-5.92, -5.92, 15.48], [-4.44, -4.44, 15.48], [-4.44, -4.44, 17.57], [-2.96, -5.92, 17.57], [-5.92, -5.92, 19.67], [-4.45, -4.43, 19.67], [-4.45, -4.45, 21.76], [-5.93, -5.9, 21.76], [-5.92, -5.98, 23.85], [-4.46, -4.56, 24.03], [-5.92, -2.96, 7.1], [-4.44, -1.48, 7.09], [-4.44, -1.48, 9.19], [-5.92, -2.96, 9.21], [-2.96, -0.0, 11.28], [-4.44, -1.48, 11.3], [-4.44, -1.48, 13.38], [-5.92, 0.0, 13.38], [-5.92, -2.96, 15.48], [-4.44, -1.48, 15.48], [-4.44, -1.48, 17.57], [-2.96, -2.96, 17.57], [-5.92, -2.95, 19.67], [-4.45, -1.48, 19.68], [-4.44, -1.48, 21.84], [-5.92, -2.96, 21.84], [-5.91, -3.01, 23.93], [-4.43, -1.52, 24.07], [-5.92, -0.0, 7.1], [-7.4, -7.4, 7.09], [-7.4, -7.4, 9.19], [-5.92, -0.0, 9.21], [-5.92, -5.92, 11.28], [-7.4, -7.4, 11.3], [-7.4, -7.4, 13.38], [-8.88, -5.92, 13.38], [-5.92, 0.0, 15.48], [-7.4, -7.4, 15.48], [-7.4, -7.4, 17.57], [-2.96, 0.0, 17.57], [-5.91, -0.01, 19.68], [-7.4, -7.41, 19.67], [-7.4, -7.4, 21.78], [-5.91, -0.02, 21.82], [-8.86, -8.8, 23.98], [-7.43, -7.34, 23.93], [-2.96, -5.92, 7.1], [-1.48, -4.44, 7.09], [-1.48, -4.44, 9.19], [-2.96, -5.92, 9.21], [-8.88, -2.96, 11.28], [-1.48, -4.44, 11.3], [-1.48, -4.44, 13.38], [-2.96, -2.96, 13.38], [-2.96, -5.92, 15.48], [-1.48, -4.44, 15.48], [-1.48, -4.44, 17.57], [-8.88, -5.92, 17.57], [-2.96, -5.92, 19.66], [-10.35, -4.43, 19.66], [-1.48, -4.43, 21.74], [-2.97, -5.9, 21.7], [-2.95, -5.93, 23.76], [-10.36, -4.47, 23.75], [-2.96, -2.96, 7.1], [-1.48, -1.48, 7.09], [-1.48, -1.48, 9.19], [-2.96, -2.96, 9.21], [-0.0, -0.0, 11.28], [-1.48, -1.48, 11.3], [-1.48, -1.48, 13.38], [-2.96, 0.0, 13.38], [-2.96, -2.96, 15.48], [-1.48, -1.48, 15.48], [-1.48, -1.48, 17.57], [-8.88, -2.96, 17.57], [-2.97, -2.95, 19.68], [-1.48, -1.48, 19.68], [-1.48, -1.47, 21.81], [-2.99, -2.96, 21.8], [-2.92, -3.0, 23.92], [-1.47, -1.47, 23.9], [-2.96, -0.0, 7.1], [-4.44, -7.4, 7.09], [-4.44, -7.4, 9.19], [-2.96, -0.0, 9.21], [-2.96, -5.92, 11.28], [-4.44, -7.4, 11.3], [-4.44, -7.4, 13.38], [-5.92, -5.92, 13.38], [-2.96, 0.0, 15.48], [-4.44, -7.4, 15.48], [-4.44, -7.4, 17.57], [0.0, 0.0, 17.57], [-2.97, -0.01, 19.68], [-4.44, -7.41, 19.66], [-4.44, -7.4, 21.74], [-2.98, -0.01, 21.79], [-2.92, 0.01, 23.95], [-4.42, -7.36, 23.73], [-0.0, -0.0, 7.1], [-10.36, -7.4, 7.09], [-10.36, -7.4, 9.19], [-0.0, -0.0, 9.21], [-8.88, -5.92, 11.28], [-10.36, -7.4, 11.3], [-10.36, -7.4, 13.38], [-2.96, -5.92, 13.38], [0.0, 0.0, 15.48], [-10.36, -7.4, 15.48], [-10.36, -7.4, 17.57], [-8.88, -8.88, 17.57], [-8.87, -0.01, 19.67], [-10.35, -7.4, 19.66], [-10.35, -7.39, 21.75], [-8.85, -0.01, 21.77], [-2.98, -8.78, 23.87], [-10.36, -7.3, 23.8], [-5.98, -1.42, 37.78], [-8.85, -5.87, 37.62], [-6.08, -5.83, 37.62], [-7.43, -0.64, 36.94], [-7.45, -4.64, 36.74], [-10.45, -6.64, 36.94], [-7.48, -7.07, 36.75], [-9.08, -8.04, 36.1], [-2.88, -8.1, 36.1], [-5.98, -8.07, 35.92], [-7.46, -5.86, 35.21], [-7.37, -1.41, 35.14], [-10.51, -5.86, 35.14], [-8.97, -4.88, 34.26], [-5.99, -0.13, 34.33], [-5.95, -6.83, 34.26], [-3.01, -7.14, 34.33], [-7.5, -3.65, 33.49], [-7.42, -8.05, 33.49], [-10.42, -8.07, 33.35], [-5.98, -1.41, 32.7], [-8.87, -5.86, 32.54], [-6.06, -5.85, 32.54], [-7.45, -0.46, 31.72], [-7.48, -4.59, 31.72], [-10.43, -6.81, 31.72], [-7.45, -7.12, 31.73], [-9.01, -8.07, 30.93], [-2.94, -8.05, 30.92], [-5.98, -8.03, 30.78], [-7.48, -5.87, 30.09], [-7.33, -1.43, 30.02], [-10.52, -5.81, 29.96], [-8.91, -4.94, 29.07], [-5.93, -0.14, 29.17], [-6.02, -6.72, 29.06], [-3.01, -7.06, 29.12], [-7.53, -3.7, 28.34], [-7.37, -8.02, 28.32], [-10.33, -7.97, 28.36], [-6.09, -1.39, 27.65], [-8.87, -5.87, 27.0], [-6.06, -5.8, 27.35], [-7.44, -1.36, 26.19], [-7.39, -4.53, 26.39], [-10.35, -7.19, 26.69], [-7.37, -7.29, 26.36], [-8.98, -8.37, 25.95], [-11.59, -8.57, 25.86], [-8.69, -3.04, 25.87], [-3.03, -5.86, 37.78], [-2.93, -1.43, 37.62], [-9.04, -1.39, 37.62], [-4.47, -5.07, 36.94], [-1.53, -0.2, 36.74], [-4.53, -2.2, 36.94], [-1.56, -2.63, 36.75], [-3.16, -3.61, 36.1], [-5.84, -3.66, 36.1], [-8.94, -3.63, 35.92], [-1.54, -1.42, 35.21], [-4.41, -5.85, 35.14], [-4.59, -1.42, 35.14], [-3.05, -0.44, 34.26], [-3.03, -4.57, 34.33], [-8.91, -2.39, 34.26], [-5.97, -2.7, 34.33], [-4.54, -8.09, 33.49], [-1.5, -3.61, 33.49], [-4.5, -3.63, 33.35], [-3.02, -5.85, 32.7], [-2.95, -1.42, 32.54], [-9.02, -1.41, 32.54], [-4.49, -4.9, 31.72], [-1.56, -0.15, 31.72], [-4.52, -2.37, 31.72], [-1.53, -2.68, 31.73], [-3.11, -3.64, 30.9], [-5.91, -3.65, 30.92], [-8.95, -3.7, 30.78], [-1.54, -1.42, 30.14], [-4.46, -5.8, 29.94], [-4.58, -1.44, 29.96], [-3.02, -0.45, 29.2], [-3.05, -4.59, 29.07], [-8.89, -2.39, 29.24], [-5.98, -2.73, 29.15], [-4.59, -8.05, 28.47], [-1.43, -3.64, 28.38], [-4.5, -3.59, 28.11], [-3.01, -5.89, 27.4], [-2.85, -1.42, 27.55], [-8.95, -1.33, 27.68], [-4.51, -4.65, 26.38], [-1.39, -0.06, 26.78], [-4.48, -2.2, 26.59], [-1.46, -2.66, 26.72], [-2.98, -3.38, 25.89], [-6.01, -3.21, 25.92], [-5.86, -8.28, 25.88]], "largest_force_eV_per_A": 0.083}, "run_times": ["structure search with the learned potential PET-MAD and D3 (262 atoms): 426 s on 16 vCPUs (Intel Xeon).", "r²SCAN+rVV10 potentials and edges of a bulk crystal in our DFT code (2 atoms): 6 s on 16 vCPUs (Intel Xeon).", "HSE06 band edges of a bulk crystal in our DFT code (2 atoms): 4 s on 16 vCPUs (AMD EPYC).", "r²SCAN+rVV10 relaxation of a slab in our DFT code, 3 runs (100 to 262 atoms): 73 to 1,061 s each on 16 vCPUs (AMD EPYC, Intel Xeon).", "r²SCAN+rVV10 single point of a slab in our DFT code, 3 runs (100 to 262 atoms): 72 to 1,230 s each on 16 vCPUs (AMD EPYC, Intel Xeon)."]}